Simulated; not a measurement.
{"material": "I4/mcm Zr₂Ni(101) on P-3m1 SrMg₂As₂(10-11)", "family": "metals on semiconductors and insulators", "design": {"substrate": "SrMg2As2", "film": "Zr2Ni", "fit": 1}, "method": "One abrupt interface between two stoichiometric slabs in vacuum, at 0 K, with the film strained to the substrate. Indices are on the axes of each space group's standard setting. Each crystal was relaxed beforehand in r²SCAN+rVV10 in VASP. The learned potential PET-MAD ranked its faces and endings, and with D3 chose the arrangement, and but for magnetic metals and some other magnets set the film's thinning and inner displacements and each slab's far face, which DFT holds as they are. r²SCAN+rVV10 in our DFT code (PAW, 480 eV, dipole correction) relaxed up to 6 Å on each side of the interface, and the same atoms of each slab alone, for up to three pairs of endings. The values are those of the pair with the highest work of separation less the cost of its two cuts, which is the potential's less what the bare slabs gain in DFT. Band edges are those of the unstrained bulk crystals in HSE06, plus any spin–orbit shift from r²SCAN in VASP, lined up by the atoms' potentials in each slab's middle, and followed to the interface along any field there.", "check_against_measurements": {"summary": "The barriers were compared with published measurements on 249 pairs, whatever face was measured and with a pair's two barriers related by its measured gap, and were 0.45 eV off for electrons and 0.53 for holes (root mean square), with the largest misses on wide gaps. Their differences between two substrates under one metal beat predicting none, though for electrons only narrowly without the gaps of over 5 eV, but those between two metals on one substrate didn't: they were 0.44 eV off against 0.38, though 70% of those measured at 0.2 eV or more had the right sign. The works were compared with those of 62 pairs, mostly from liquid drops on ceramics or glass and then raised by 28% (the median by which the solid metals' calculated surface energies exceed their liquids' measured surface tensions), and were 0.76 J/m² too high on average, most of all on nitrides, SiC and diamond, and their differences were worse than predicting none (1.04 against 0.54 J/m²). The dipole is unchecked. Where two metals' barriers were calculated to differ by 0.65 eV or more, the measured difference was typically a third of that, so a ranking of metals is the calculation's, and may not hold in real contacts. The 25 electron barriers that were calculated at 0.6 eV or less, with 1.5 eV or more for holes, were 0.5 eV too low on average. About a fifth of the library was added after this comparison: most of its magnets, ordered alloys and semimetals, every crystal of over 24 atoms, and those with Pr, Nd or a noble gas. Eleven electron barriers with those metals, seven of them Cr's, were then 0.77 eV off, or 0.43 without Cr on BN, which was 2.2 eV too low. Three more were stopped unfinished.", "properties": {"electron barrier": {"bar": "missed, with an error in a change of substrate of 0.63 eV, against a bar of 0.40 and 1.31 for predicting no change", "least_change_taken_as_resolved": "0.65 eV"}, "hole barrier": {"bar": "missed, with an error in a change of substrate of 0.80 eV, against a bar of 0.40 and 1.71 for predicting no change", "least_change_taken_as_resolved": "0.8 eV"}}, "failed": {"a barrier's change between two metals on one substrate": "an error of 0.44 eV, against a bar of 0.40 and 0.38 for predicting no change", "work of separation": "an error in a change of 1.04 J/m², against a bar of 0.45 and 0.54 for predicting no change"}}, "known_limit": "Against measurements of liquid metals on crystals with a gap, this method's works of separation did worse than predicting no change. They are those of ideal, clean faces, and can be many times the measured ones, above all on diamond, SiC and nitrides.", "warnings": ["Nothing tests how far the two crystals would react in time, or whether this interface could be grown. Other faces, endings or oxygen contents can give very different values."], "caution": "Some of these results are doubtful; see the notes after them.", "substrate": {"formula": "SrMg2As2", "space_group": "P-3m1", "lattice_lengths_A": [4.402, 4.402, 7.389], "face": "(10-11)", "cells_in_the_ending": 1, "outer_planes_before_relaxing": "Mg, SrAs at 0.9 Å, As at 1.2 Å, Mg at 2.0 Å", "on_the_relaxed_bare_face": "each element's outermost atom lies at a depth of 0.0 Å for Mg, 0.4 Å for As and 0.7 Å for Sr", "hse06_gap_eV": 1.86, "r2scan_rvv10_gap_without_spin_orbit_coupling_eV": 1.7, "spin_orbit_coupling_included": true, "bare_ionisation_energy_eV": 4.02, "bare_electron_affinity_eV": 2.16}, "film": {"formula": "Zr2Ni", "space_group": "I4/mcm", "lattice_lengths_A": [6.451, 6.451, 5.235], "face": "(101)", "cells_in_the_ending": 1, "outer_planes_before_relaxing": "Zr, Ni at 0.3 Å, Zr at 0.7 Å, Zr at 2.0 Å", "on_the_relaxed_bare_face": "each element's outermost atom lies at a depth of 0.0 Å for Zr and 0.4 Å for Ni", "note": "The lattice lengths are the unstrained crystal's, and the bare levels the strained film's.", "bare_work_function_eV": 3.58}, "fit": "4 cells of Zr₂Ni(101) on 3 of SrMg₂As₂(10-11), with [1-1-1] along [1-10-1], in 109.8 Å² and 162 atoms; the film is strained by +2.4% and +0.1% in the plane and −1.4% along its normal", "values": {"electron_barrier_eV": 0.48, "hole_barrier_eV": 1.38, "work_of_separation_J_per_m2": 1.63, "shortest_distance_across_A": 2.48, "interface_dipole_eV": 0.94}, "standard_errors": {}, "definitions": {"electron_barrier_eV": "The substrate's conduction edge less the Fermi level.", "hole_barrier_eV": "The Fermi level less the substrate's valence edge.", "work_of_separation_J_per_m2": "The energy to part the interface into two relaxed slabs, with the film still strained.", "shortest_distance_across_A": "The shortest distance between an atom of the substrate and one of the film.", "interface_dipole_eV": "How far joining raises the film's levels against the substrate's, from where a common vacuum level puts them."}, "search": ["the learned potential PET-MAD, with D3's dispersion, relaxed 32 placings, and has a work of separation of 1.79 J/m² for this one", "SrMg₂As₂ ends, before relaxing and in one cell of its face, in Mg, SrAs at 0.9 Å, As at 1.2 Å, Mg at 2.0 Å", "Zr₂Ni ends, before relaxing and in one cell of its face, in Zr, Ni at 0.3 Å, Zr at 0.7 Å, Zr at 2.0 Å"], "other_endings": [], "bonding": "shortest distance across 2.48 Å (Ni–Mg, the film's atom first); contacts within 1.17 times their covalent radii and 0.7 Å of both atoms' shortest: Ni–Mg 2.7 per nm² at 2.48–2.89 Å, Zr–As 7.3 per nm² at 2.69–3.35 Å, Zr–Mg 8.2 per nm² at 2.93–3.28 Å, Ni–Sr 1.8 per nm² at 3.07–3.26 Å, Zr–Sr 1.8 per nm² at 3.46–3.60 Å", "structure": {"cell_A": [[-6.603, -8.314, 0.0], [6.603, -8.314, 0.0], [0.0, 0.0, 44.8]], "symbols": "Mg As Sr As Mg Mg As Sr As Mg Mg As Sr As Mg Mg As Sr As Mg Mg As Sr As Mg Mg As Sr As Mg Mg As Sr As Mg Mg As Sr As Mg Mg As Sr As Mg Mg As Sr As Mg Mg As Sr As Mg Mg As Sr As Mg Mg As Sr As Mg Mg As Sr As Mg Mg As Sr As Mg Mg As Sr As Mg Mg As Sr As Mg Mg As Sr As Mg Zr Ni Zr Zr Ni Zr Zr Ni Zr Zr Ni Zr Zr Ni Zr Zr Ni Zr Zr Ni Zr Zr Ni Zr Zr Ni Zr Zr Ni Zr Zr Ni Zr Zr Ni Zr Zr Ni Zr Zr Ni Zr Zr Ni Zr Zr Ni Zr Zr Ni Zr Zr Ni Zr Zr Ni Zr Zr Ni Zr Zr Ni Zr Zr Ni Zr Zr Ni Zr Zr Ni Zr", "substrate_atoms": 90, "positions_from_the_learned_potential_A": [[-0.0, -4.02, 7.07], [4.4, -11.03, 7.48], [-0.0, -0.38, 7.75], [-0.0, -6.45, 7.98], [-2.2, -5.21, 8.82], [4.4, -10.62, 10.13], [-0.0, -0.98, 10.88], [-0.0, -6.99, 11.15], [-2.2, -4.69, 11.42], [0.0, -3.39, 12.14], [-0.0, -0.53, 13.53], [0.0, -7.55, 14.29], [-2.2, -5.24, 14.53], [-0.0, -2.94, 14.77], [4.4, -9.95, 15.53], [-0.0, -7.1, 16.92], [-2.2, -5.8, 17.68], [-0.0, -3.5, 17.92], [4.4, -9.5, 18.16], [-2.2, -8.21, 18.92], [-2.2, -5.35, 20.31], [-0.01, -4.08, 21.23], [4.42, -10.09, 21.31], [-2.18, -7.78, 21.59], [0.0, -6.46, 22.39], [-0.11, -3.68, 23.98], [4.3, -10.68, 24.61], [-2.18, -8.41, 24.7], [0.06, -6.05, 25.28], [2.53, -12.16, 26.24], [-2.2, -12.34, 7.07], [-4.4, -11.03, 7.48], [-2.2, -8.7, 7.75], [4.4, -6.45, 7.98], [2.2, -5.21, 8.82], [-4.4, -10.62, 10.13], [-2.2, -9.3, 10.88], [4.4, -6.99, 11.15], [2.2, -4.69, 11.42], [-2.2, -11.7, 12.14], [-2.2, -8.85, 13.53], [4.4, -7.55, 14.29], [2.2, -5.24, 14.53], [-2.2, -11.25, 14.77], [-4.4, -9.95, 15.53], [4.4, -7.1, 16.92], [2.2, -5.8, 17.68], [-2.2, -11.81, 17.92], [-4.4, -9.5, 18.16], [2.2, -8.21, 18.92], [2.2, -5.35, 20.31], [-2.2, -12.34, 21.02], [-4.44, -10.08, 21.29], [2.19, -7.76, 21.54], [4.4, -6.46, 22.13], [-2.21, -11.84, 23.58], [-4.44, -10.58, 24.45], [2.33, -8.29, 24.59], [4.36, -5.94, 24.66], [2.34, -4.59, 25.82], [2.2, -12.34, 7.07], [-0.0, -11.03, 7.48], [2.2, -8.7, 7.75], [-4.4, -6.45, 7.98], [-0.0, -13.53, 8.82], [-0.0, -10.62, 10.13], [2.2, -9.3, 10.88], [-4.4, -6.99, 11.15], [-0.0, -13.0, 11.42], [2.2, -11.7, 12.14], [2.2, -8.85, 13.53], [-4.4, -7.55, 14.29], [-0.0, -13.56, 14.53], [2.2, -11.25, 14.77], [0.0, -9.95, 15.53], [-4.4, -7.1, 16.92], [0.0, -14.12, 17.68], [2.2, -11.81, 17.92], [-0.0, -9.5, 18.16], [0.0, -16.52, 18.92], [-0.0, -13.67, 20.31], [2.2, -12.4, 21.01], [0.01, -10.03, 21.26], [0.0, -16.09, 21.54], [-4.38, -6.53, 22.29], [2.23, -11.95, 23.48], [0.1, -10.59, 24.49], [6.45, -8.29, 24.61], [-4.37, -6.1, 24.95], [-0.11, -13.04, 25.51], [-0.82, -14.93, 37.73], [0.27, -4.2, 37.42], [-0.9, -1.71, 37.15], [-5.37, -8.42, 35.88], [0.17, -14.28, 35.54], [1.24, -3.4, 35.2], [-0.9, -1.75, 33.87], [0.17, -15.88, 33.51], [-4.21, -9.22, 33.17], [1.23, -3.4, 31.84], [0.17, -0.9, 31.46], [1.27, -15.01, 31.12], [-4.23, -9.21, 29.84], [0.19, -2.53, 29.33], [5.77, -8.43, 29.13], [-5.23, -6.64, 27.69], [0.17, -4.3, 27.37], [-5.1, -10.18, 27.1], [-4.13, -10.77, 37.73], [3.57, -8.36, 37.42], [2.4, -5.86, 37.15], [-2.07, -12.58, 35.88], [-3.13, -10.12, 35.54], [4.54, -7.56, 35.2], [2.41, -5.9, 33.87], [-3.13, -11.72, 33.51], [-0.91, -13.37, 33.17], [4.57, -7.59, 31.88], [3.44, -5.08, 31.53], [-2.12, -10.89, 31.17], [-0.98, -13.44, 29.89], [3.43, -6.79, 29.58], [2.39, -4.29, 29.08], [-2.11, -11.03, 27.87], [3.2, -8.69, 27.63], [4.42, -6.32, 27.33], [2.48, -10.77, 37.73], [-3.03, -8.36, 37.42], [-4.2, -5.86, 37.15], [-2.07, -4.26, 35.88], [3.47, -10.12, 35.54], [-2.07, -7.56, 35.2], [-4.2, -5.9, 33.87], [3.47, -11.72, 33.51], [-0.91, -5.06, 33.17], [-2.1, -7.53, 31.88], [-3.13, -5.02, 31.48], [-2.01, -2.54, 31.14], [-0.88, -5.03, 29.74], [-3.16, -6.58, 29.42], [2.57, -12.37, 29.14], [-1.75, -2.52, 27.4], [-3.11, -8.42, 27.66], [-2.06, -5.91, 27.09], [-0.82, -6.62, 37.73], [0.27, -12.51, 37.42], [-0.9, -10.02, 37.15], [1.23, -8.42, 35.88], [0.17, -5.96, 35.54], [1.24, -11.72, 35.2], [-0.9, -10.06, 33.87], [0.17, -7.56, 33.51], [2.4, -9.22, 33.17], [1.26, -11.74, 31.87], [0.14, -9.21, 31.56], [1.18, -6.69, 31.17], [2.32, -9.23, 29.9], [0.1, -10.81, 29.62], [-1.02, -8.33, 29.22], [1.19, -6.85, 27.81], [0.26, -12.52, 27.89], [0.7, -10.05, 27.25]], "relaxed_positions_A": [[-0.0, -4.02, 7.07], [4.4, -11.03, 7.48], [-0.0, -0.38, 7.75], [-0.0, -6.45, 7.98], [-2.2, -5.21, 8.82], [4.4, -10.62, 10.13], [-0.0, -0.98, 10.88], [-0.0, -6.99, 11.15], [-2.2, -4.69, 11.42], [0.0, -3.39, 12.14], [0.0, -0.53, 13.53], [0.0, -7.55, 14.29], [-2.2, -5.24, 14.53], [0.0, -2.94, 14.77], [4.4, -9.95, 15.53], [0.0, -7.1, 16.92], [-2.2, -5.8, 17.68], [0.0, -3.5, 17.92], [4.4, -9.5, 18.16], [-2.2, -8.21, 18.92], [-2.2, -5.35, 20.31], [-0.01, -4.1, 21.18], [4.42, -10.11, 21.34], [-2.19, -7.79, 21.56], [0.01, -6.5, 22.4], [-0.14, -3.74, 23.95], [4.32, -10.73, 24.64], [-2.19, -8.4, 24.73], [0.08, -6.16, 25.14], [2.62, -12.23, 26.28], [-2.2, -12.34, 7.07], [-4.4, -11.03, 7.48], [-2.2, -8.7, 7.75], [4.4, -6.45, 7.98], [2.2, -5.21, 8.82], [-4.4, -10.62, 10.13], [-2.2, -9.3, 10.88], [4.4, -6.99, 11.15], [2.2, -4.69, 11.42], [-2.2, -11.7, 12.14], [-2.2, -8.85, 13.53], [4.4, -7.55, 14.29], [2.2, -5.24, 14.53], [-2.2, -11.25, 14.77], [-4.4, -9.95, 15.53], [4.4, -7.1, 16.92], [2.2, -5.8, 17.68], [-2.2, -11.81, 17.92], [-4.4, -9.5, 18.16], [2.2, -8.21, 18.92], [2.2, -5.35, 20.31], [-2.2, -12.33, 21.01], [-4.45, -10.09, 21.32], [2.2, -7.78, 21.52], [4.39, -6.45, 22.14], [-2.24, -11.84, 23.61], [-4.48, -10.61, 24.48], [2.32, -8.31, 24.61], [4.35, -5.93, 24.67], [2.24, -4.62, 25.86], [2.2, -12.34, 7.07], [-0.0, -11.03, 7.48], [2.2, -8.7, 7.75], [-4.4, -6.45, 7.98], [-0.0, -13.53, 8.82], [-0.0, -10.62, 10.13], [2.2, -9.3, 10.88], [-4.4, -6.99, 11.15], [-0.0, -13.0, 11.42], [2.2, -11.7, 12.14], [2.2, -8.85, 13.53], [-4.4, -7.55, 14.29], [0.0, -13.56, 14.53], [2.2, -11.25, 14.77], [0.0, -9.95, 15.53], [-4.4, -7.1, 16.92], [0.0, -14.12, 17.68], [2.2, -11.81, 17.92], [0.0, -9.5, 18.16], [0.0, -16.52, 18.92], [0.0, -13.67, 20.31], [2.2, -12.4, 21.0], [0.0, -10.04, 21.28], [-0.01, -16.09, 21.53], [-4.39, -6.53, 22.28], [2.22, -11.97, 23.52], [0.07, -10.59, 24.48], [6.42, -8.32, 24.64], [-4.4, -6.12, 24.91], [-0.08, -13.04, 25.49], [-0.83, -14.85, 37.76], [0.26, -4.12, 37.45], [-0.91, -1.63, 37.18], [-5.38, -8.34, 35.91], [0.16, -14.2, 35.57], [1.22, -3.33, 35.23], [-0.91, -1.67, 33.9], [0.16, -15.8, 33.54], [-4.22, -9.14, 33.2], [1.21, -3.34, 31.87], [0.17, -0.83, 31.51], [1.28, -14.93, 31.17], [-4.23, -9.16, 29.87], [0.21, -2.42, 29.42], [5.83, -8.31, 29.18], [-5.12, -6.61, 27.71], [0.16, -4.14, 27.57], [-5.05, -10.11, 27.14], [-4.14, -10.7, 37.76], [3.56, -8.28, 37.45], [2.39, -5.79, 37.18], [-2.08, -12.5, 35.91], [-3.14, -10.04, 35.57], [4.53, -7.48, 35.23], [2.39, -5.82, 33.9], [-3.14, -11.64, 33.54], [-0.92, -13.3, 33.2], [4.56, -7.51, 31.9], [3.43, -5.01, 31.56], [-2.1, -10.8, 31.21], [-1.01, -13.34, 29.95], [3.4, -6.72, 29.62], [2.38, -4.25, 29.12], [-2.09, -10.99, 27.93], [3.27, -8.56, 27.72], [4.38, -6.26, 27.34], [2.47, -10.7, 37.76], [-3.05, -8.28, 37.45], [-4.22, -5.79, 37.18], [-2.08, -4.19, 35.91], [3.46, -10.04, 35.57], [-2.08, -7.48, 35.23], [-4.21, -5.82, 33.9], [3.46, -11.64, 33.54], [-0.92, -4.98, 33.2], [-2.1, -7.47, 31.9], [-3.12, -4.97, 31.52], [-1.99, -2.46, 31.18], [-0.88, -4.97, 29.81], [-3.12, -6.56, 29.49], [2.6, -12.38, 29.21], [-1.79, -2.38, 27.55], [-3.05, -8.4, 27.68], [-1.91, -5.93, 27.14], [-0.83, -6.54, 37.76], [0.26, -12.44, 37.45], [-0.91, -9.94, 37.18], [1.22, -8.34, 35.91], [0.16, -5.89, 35.57], [1.22, -11.64, 35.23], [-0.91, -9.98, 33.9], [0.16, -7.49, 33.54], [2.38, -9.14, 33.2], [1.26, -11.67, 31.91], [0.14, -9.14, 31.59], [1.21, -6.63, 31.22], [2.32, -9.18, 29.94], [0.12, -10.81, 29.67], [-0.98, -8.31, 29.24], [1.16, -6.8, 27.88], [0.25, -12.57, 27.9], [0.75, -10.13, 27.28]], "largest_force_eV_per_A": 0.066}, "notes_on_the_results": {"warnings": ["The joined cell has rearranged, moving an atom of Mg in SrMg₂As₂ by 2.0 Å, and another search could end elsewhere."]}, "run_times": ["structure search with the learned potential PET-MAD and D3 (162 atoms): 206 s on 16 vCPUs (Intel Xeon).", "r²SCAN+rVV10 potentials and edges of a bulk crystal in our DFT code (5 atoms): 5 s on 16 vCPUs (AMD EPYC).", "HSE06 band edges of a bulk crystal in our DFT code (5 atoms): 12 s on 16 vCPUs (AMD EPYC).", "r²SCAN+rVV10 relaxation of a slab in our DFT code, 3 runs (72 to 162 atoms): 69 to 540 s each on 16 vCPUs (AMD EPYC).", "r²SCAN+rVV10 single point of a slab in our DFT code (162 atoms): 289 s on 60 vCPUs (AMD EPYC).", "r²SCAN+rVV10 single point of a slab in our DFT code, 2 runs (72 to 90 atoms): 99 to 160 s each on 16 vCPUs (AMD EPYC)."]}